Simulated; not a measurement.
{"series": "Reactions of WH2Cp2 in the gas: abstraction at W–H", "what_changes": "the other molecule", "about": "These values are gathered from the members' own records, and the series may have further members that aren't given here. A pair of members is compared in the methods that have both. The methods disagree on it if two put it in opposite orders, each by more than any stated margin, and it's otherwise too close to tell if one is within that margin. Signs are counted likewise. A percentage is null where the mean size is within the margin. Agreement between methods doesn't show that they're right.", "quantities": [{"quantity": "the reaction's enthalpy at 298 K, in kJ/mol", "methods_and_checks": ["Single points in def2-TZVPD in PySCF, on ωB97X-D3(BJ) structures (or in a few cases ωB97X-V's) that the learned potential OrbMol-v2 proposed, with harmonic thermal terms. Each is one reaction of free molecules in the gas, which was listed by rule, and the pair may react faster in another way. Against measurements on small molecules, ωB97M-V missed three of our five marks. Its reaction enthalpies are off by 7 kJ/mol on average (8%) in 27 cases with no transition metal, which passed, and by 20 (24%) in 14 with one, which missed. Its 16 rates of abstraction are off threefold on average, which passed. Its 12 other rates are off twentyfold, and their changes between like cases by 106%, which missed. The worst are its only two of transition metals: Ti(NMe2)4 with NH3 is ten million times too slow, for no known reason, and Fe(CO)4 with H2, which changes spin, 20,000 times too fast. Its 20 activation energies are off by 7 kJ/mol (42%), which missed. In that order CCSD(T), which lacks that Ti case, is off by 6%, 16%, elevenfold, eightfold and 21%. Four more cases have no calculated rate. Nearly all the rates are of silanes and germanes, and none is of Mo, W, Ru, Rh or Ir, nor of an exchange between centres, a silylation, an addition to an oxo or a transfer of O."], "members": [{"member": "WH2Cp2 + Br → WHCp2 + HBr (Cp is cyclopentadienyl, C5H5)", "note": "Its own record has doubts.", "ωB97M-V": -55.4, "PW6B95-D3(BJ)": -56.3, "PBE0-D3(BJ)": -61.4, "r²SCAN-D4": -64.1}, {"member": "WH2Cp2 + CF3 → WHCp2 + CHF3 (Cp is cyclopentadienyl, C5H5)", "note": "Its own record has doubts.", "ωB97M-V": -142.4, "PW6B95-D3(BJ)": -130.3, "PBE0-D3(BJ)": -128.9, "r²SCAN-D4": -119.5}, {"member": "WH2Cp2 + CH3 → WHCp2 + CH4 (Cp is cyclopentadienyl, C5H5)", "note": "Its own record has doubts.", "ωB97M-V": -136.0, "PW6B95-D3(BJ)": -134.0, "PBE0-D3(BJ)": -130.1, "r²SCAN-D4": -119.0}, {"member": "WH2Cp2 + Cl → WHCp2 + HCl (Cp is cyclopentadienyl, C5H5)", "note": "Its own record has doubts.", "ωB97M-V": -128.4, "PW6B95-D3(BJ)": -123.5, "PBE0-D3(BJ)": -126.7, "r²SCAN-D4": -127.1}, {"member": "WH2Cp2 + F → WHCp2 + HF (Cp is cyclopentadienyl, C5H5)", "note": "Its own record has doubts.", "ωB97M-V": -257.8, "PW6B95-D3(BJ)": -253.2, "PBE0-D3(BJ)": -252.7, "r²SCAN-D4": -254.3}, {"member": "WH2Cp2 + H → WHCp2 + H2 (Cp is cyclopentadienyl, C5H5)", "note": "Its own record has doubts.", "ωB97M-V": -128.4, "PW6B95-D3(BJ)": -125.7, "PBE0-D3(BJ)": -119.0, "r²SCAN-D4": -127.8}, {"member": "WH2Cp2 + NH2 → WHCp2 + NH3 (Cp is cyclopentadienyl, C5H5)", "note": "Its own record has doubts.", "ωB97M-V": -144.3, "PW6B95-D3(BJ)": -139.0, "PBE0-D3(BJ)": -138.6, "r²SCAN-D4": -129.1}, {"member": "WH2Cp2 + O → WHCp2 + OH (Cp is cyclopentadienyl, C5H5) (O as a triplet)", "note": "Its own record has doubts.", "ωB97M-V": -127.0, "PW6B95-D3(BJ)": -120.7, "PBE0-D3(BJ)": -126.6, "r²SCAN-D4": -133.9}, {"member": "WH2Cp2 + OH → WHCp2 + H2O (Cp is cyclopentadienyl, C5H5)", "note": "Its own record has doubts.", "ωB97M-V": -186.9, "PW6B95-D3(BJ)": -181.1, "PBE0-D3(BJ)": -181.9, "r²SCAN-D4": -177.4}], "agreement": {"margin": 4.0, "all methods": {"on_each_member's_sign": {"agree": 9, "disagree": 0}, "on_each_pair's_order": {"agree": 22, "disagree": 8, "too_close_to_tell": 6}}, "PW6B95-D3(BJ) against ωB97M-V": {"on_each_member's_sign": {"agree": 9, "disagree": 0}, "on_each_pair's_order": {"agree": 31, "disagree": 0, "too_close_to_tell": 5}, "mean_difference": 4.76, "mean_absolute_difference_as_percent_of_the_mean_size": 3.4, "mean_absolute_difference_in_changes_between_members_as_percent_of_their_mean_size": 6.9}, "PBE0-D3(BJ) against ωB97M-V": {"on_each_member's_sign": {"agree": 9, "disagree": 0}, "on_each_pair's_order": {"agree": 27, "disagree": 0, "too_close_to_tell": 9}, "mean_difference": 4.52, "mean_absolute_difference_as_percent_of_the_mean_size": 4.0, "mean_absolute_difference_in_changes_between_members_as_percent_of_their_mean_size": 11.0}, "r²SCAN-D4 against ωB97M-V": {"on_each_member's_sign": {"agree": 9, "disagree": 0}, "on_each_pair's_order": {"agree": 22, "disagree": 7, "too_close_to_tell": 7}, "mean_difference": 6.04, "mean_absolute_difference_as_percent_of_the_mean_size": 6.6, "mean_absolute_difference_in_changes_between_members_as_percent_of_their_mean_size": 22.8}}}, {"quantity": "the enthalpy of the fastest path's highest saddle over the free reactants at 298 K, in kJ/mol", "methods_and_checks": ["Single points in def2-TZVPD in PySCF, on ωB97X-D3(BJ) structures (or in a few cases ωB97X-V's) that the learned potential OrbMol-v2 proposed, with harmonic thermal terms. Each is one reaction of free molecules in the gas, which was listed by rule, and the pair may react faster in another way. Against measurements on small molecules, ωB97M-V missed three of our five marks. Its reaction enthalpies are off by 7 kJ/mol on average (8%) in 27 cases with no transition metal, which passed, and by 20 (24%) in 14 with one, which missed. Its 16 rates of abstraction are off threefold on average, which passed. Its 12 other rates are off twentyfold, and their changes between like cases by 106%, which missed. The worst are its only two of transition metals: Ti(NMe2)4 with NH3 is ten million times too slow, for no known reason, and Fe(CO)4 with H2, which changes spin, 20,000 times too fast. Its 20 activation energies are off by 7 kJ/mol (42%), which missed. In that order CCSD(T), which lacks that Ti case, is off by 6%, 16%, elevenfold, eightfold and 21%. Four more cases have no calculated rate. Nearly all the rates are of silanes and germanes, and none is of Mo, W, Ru, Rh or Ir, nor of an exchange between centres, a silylation, an addition to an oxo or a transfer of O."], "members": [{"member": "WH2Cp2 + Br → WHCp2 + HBr (Cp is cyclopentadienyl, C5H5)", "note": "Its own record has doubts.", "ωB97M-V": -80.5, "PW6B95-D3(BJ)": -87.3, "PBE0-D3(BJ)": -103.2, "r²SCAN-D4": -110.7}, {"member": "WH2Cp2 + CF3 → WHCp2 + CHF3 (Cp is cyclopentadienyl, C5H5)", "note": "Its own record has doubts.", "ωB97M-V": -13.4, "PW6B95-D3(BJ)": -13.8, "PBE0-D3(BJ)": -13.7, "r²SCAN-D4": -16.1}, {"member": "WH2Cp2 + CH3 → WHCp2 + CH4 (Cp is cyclopentadienyl, C5H5)", "note": "Its own record has doubts.", "ωB97M-V": 9.2, "PW6B95-D3(BJ)": 3.2, "PBE0-D3(BJ)": 1.2, "r²SCAN-D4": 2.9}, {"member": "WH2Cp2 + Cl → WHCp2 + HCl (Cp is cyclopentadienyl, C5H5)", "note": "Its own record has doubts.", "ωB97M-V": -130.0, "PW6B95-D3(BJ)": -135.8, "PBE0-D3(BJ)": -143.2, "r²SCAN-D4": -154.1}, {"member": "WH2Cp2 + F → WHCp2 + HF (Cp is cyclopentadienyl, C5H5)", "note": "Its own record has doubts.", "ωB97M-V": -188.3, "PW6B95-D3(BJ)": -189.4, "PBE0-D3(BJ)": -185.2, "r²SCAN-D4": -209.3}, {"member": "WH2Cp2 + H → WHCp2 + H2 (Cp is cyclopentadienyl, C5H5)", "note": "Its own record has doubts.", "ωB97M-V": -52.1, "PW6B95-D3(BJ)": -53.2, "PBE0-D3(BJ)": -50.0, "r²SCAN-D4": -59.4}, {"member": "WH2Cp2 + NH2 → WHCp2 + NH3 (Cp is cyclopentadienyl, C5H5)", "note": "Its own record has doubts.", "ωB97M-V": -6.4, "PW6B95-D3(BJ)": -11.1, "PBE0-D3(BJ)": -13.5, "r²SCAN-D4": -14.8}, {"member": "WH2Cp2 + O → WHCp2 + OH (Cp is cyclopentadienyl, C5H5) (O as a triplet)", "note": "Its own record has doubts.", "ωB97M-V": -161.1, "PW6B95-D3(BJ)": -165.3, "PBE0-D3(BJ)": -168.1, "r²SCAN-D4": -210.6}, {"member": "WH2Cp2 + OH → WHCp2 + H2O (Cp is cyclopentadienyl, C5H5)", "note": "Its own record has doubts.", "ωB97M-V": -49.0, "PW6B95-D3(BJ)": -57.4, "PBE0-D3(BJ)": -54.2, "r²SCAN-D4": -71.0}], "agreement": {"margin": 4.0, "all methods": {"on_each_member's_sign": {"agree": 8, "disagree": 0, "too_close_to_tell": 1}, "on_each_pair's_order": {"agree": 33, "disagree": 0, "too_close_to_tell": 3}}, "PW6B95-D3(BJ) against ωB97M-V": {"on_each_member's_sign": {"agree": 8, "disagree": 0, "too_close_to_tell": 1}, "on_each_pair's_order": {"agree": 34, "disagree": 0, "too_close_to_tell": 2}, "mean_difference": -4.28, "mean_absolute_difference_as_percent_of_the_mean_size": 5.6, "mean_absolute_difference_in_changes_between_members_as_percent_of_their_mean_size": 4.0}, "PBE0-D3(BJ) against ωB97M-V": {"on_each_member's_sign": {"agree": 8, "disagree": 0, "too_close_to_tell": 1}, "on_each_pair's_order": {"agree": 34, "disagree": 0, "too_close_to_tell": 2}, "mean_difference": -6.48, "mean_absolute_difference_as_percent_of_the_mean_size": 10.0, "mean_absolute_difference_in_changes_between_members_as_percent_of_their_mean_size": 11.0}, "r²SCAN-D4 against ωB97M-V": {"on_each_member's_sign": {"agree": 8, "disagree": 0, "too_close_to_tell": 1}, "on_each_pair's_order": {"agree": 33, "disagree": 0, "too_close_to_tell": 3}, "mean_difference": -19.1, "mean_absolute_difference_as_percent_of_the_mean_size": 24.9, "mean_absolute_difference_in_changes_between_members_as_percent_of_their_mean_size": 20.2}}}]}